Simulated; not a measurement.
{"formula": "Fr2YInCl6", "space_group": "Fm-3m", "property": "band gap", "method": {"name": "HSE06, without phonons or spin–orbit coupling, but for the values that name the coupling", "program": "dft", "known_error": "In our tests on 31 oxides and halides of Zn, Cd, Ga, In, Ge, Sn or Sb, HSE06's gap was nearly always narrower than the measured one, by 0.55 eV on average."}, "notes": ["The change that spin–orbit coupling makes to the gap is from HSE06 made self-consistent with it.", "The remaining notes are on the crystal's structure and ground state.", "Nearly all the compounds of Fr from which the hull is built are copies of like elements' compounds, so a missing competing phase is likelier than usual."], "values": {"band_gap_eV": 4.0, "gap_type": "direct", "valence_top_at": "L", "conduction_bottom_at": "L", "least_direct_gap_eV": 4.0, "band_gap_with_spin_orbit_eV": 3.98, "least_direct_gap_with_spin_orbit_eV": 3.98}, "structure": {"cell": {"a": 11.22}, "sites": [["Fr", "8c", 0.25, 0.25, 0.25], ["Y", "4a", 0, 0, 0], ["In", "4b", 0.5, 0.5, 0.5], ["Cl", "24e", 0.2333, 0, 0]], "relaxed_in": "r²SCAN+rVV10", "starting_structure": "a guess, made by putting other elements into another crystal's structure, with its cell estimated from like compounds, by learned potentials and a fit to DFT's volumes"}, "ground_state": {"method": "r²SCAN+rVV10", "program": "dft", "energy_above_hull_meV_per_atom": 38, "band_gap_eV": 3.38, "band_gap_with_spin_orbit_eV": 3.36, "magnetic_order": "none"}, "run_times": {"this_property": ["HSE06 single point with band energies, 2 runs (10 atoms, 16 k-points): 13 s (bands at 1 k-point) and 18 s (bands at 2 k-points) on 16 vCPUs (Intel Xeon).", "HSE06+SOC single point with band energies (10 atoms, 16 k-points, bands at 1 k-point): 2.9 min on 32 vCPUs (AMD EPYC).", "Together these used 1.7 vCPU-hours."]}}